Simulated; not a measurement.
{"formula": "MnMo2S4", "space_group": "C2/m", "property": "Bader charges", "method": {"name": "r²SCAN, with Bader's analysis of the density", "program": "our DFT code", "known_error": "In our tests on over 100 crystals, our DFT code's and VASP's mean charges of an element differed by 0.01 e in the median, and by about 0.3 e at most, in perchlorates, where our DFT code's match a calculation with all the electrons."}, "notes": ["Sites are numbered by element in the order of the structure's list, and are given only where an element's atoms differ by 0.05 e or more.", "A Bader charge is not an oxidation state: in a salt it's usually smaller, and in an alloy it also counts how the atoms share the space.", "Our own script averages the atoms' charges, and gives any maximum of the density on a bond between two like atoms of a non-metal or metalloid to those atoms.", "The remaining notes are on the crystal's structure and ground state.", "r²SCAN can choose the wrong magnetic order, or give one to a crystal that really has none."], "caution": "The crystal's structure or ground state is in some doubt; see the notes after the results.", "values": {"mean_charges_e": {"Mn": 1.26, "Mo": 1.25, "S": -0.94}, "charges_of_unlike_sites_e": {"S1": -0.85, "S2": -1.02}, "mean_basin_volumes_Å3": {"Mn": 10.9, "Mo": 12.9, "S": 20.8}}, "structure": {"cell": {"a": 13.276, "b": 3.305, "c": 5.936, "beta": 113.15}, "sites": [["Mn", "2a", 0, 0, 0], ["Mo", "4i", 0.2565, 0, 0.3135], ["S", "4i", 0.1127, 0, 0.4541], ["S", "4i", 0.3574, 0, 0.0163]], "relaxed_in": "r²SCAN", "starting_structure": "a guess, made by putting other elements into another crystal's structure, and relaxing or resizing it with learned potentials"}, "ground_state": {"method": "r²SCAN", "program": "our DFT code", "energy_above_hull_meV_per_atom": 40, "magnetic_order": "antiferromagnetic"}, "notes_on_the_results": {"notes": ["The remaining notes are on the crystal's structure and ground state.", "In its magnetic order, a distortion strains the crystal by up to 0.3% and shifts atoms by up to 0.01 Å, which is averaged out in the structure that is given.", "Without a U, the gap in r²SCAN of a compound with moments on an open d shell can be several times too narrow."]}, "run_times": {"this_property": ["Our DFT code, r²SCAN single point with Bader charges (28 atoms, 144 k-points, spin-polarised): 1.9 min on 16 vCPUs (AMD EPYC)."]}}